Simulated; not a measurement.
{"formula": "CaPt5Sb2", "space_group": "Immm", "property": "Bader charges", "method": {"name": "r²SCAN, with Bader's analysis of the density", "program": "our DFT code", "known_error": "In our tests on over 100 crystals, our DFT code's and VASP's mean charges of an element differed by 0.01 e in the median, and by about 0.3 e at most, in perchlorates, where our DFT code's match a calculation with all the electrons."}, "notes": ["Sites are numbered by element in the order of the structure's list, and are given only where an element's atoms differ by 0.05 e or more.", "A Bader charge is not an oxidation state: in a salt it's usually smaller, and in an alloy it also counts how the atoms share the space.", "Our own script averages the atoms' charges, and gives any maximum of the density on a bond between two like atoms of a non-metal or metalloid to those atoms.", "Electrons between the atoms, as in an electride, count as an atom's unless the density has a maximum there.", "The values leave out spin–orbit coupling."], "values": {"mean_charges_e": {"Ca": 1.48, "Pt": -0.58, "Sb": 0.7}, "charges_of_unlike_sites_e": {"Pt1": -0.35, "Pt2": -0.63}, "mean_basin_volumes_Å3": {"Ca": 14.0, "Pt": 21.1, "Sb": 18.6}}, "structure": {"cell": {"a": 4.055, "b": 7.266, "c": 10.636}, "sites": [["Ca", "2a", 0, 0, 0], ["Pt", "2d", 0.5, 0, 0.5], ["Pt", "8l", 0, 0.1967, 0.3695], ["Sb", "4j", 0.5, 0, 0.2513]], "relaxed_in": "r²SCAN", "starting_structure": "a guess, made by putting other elements into a known structure and scaling its cell"}, "ground_state": {"method": "r²SCAN", "program": "our DFT code", "energy_above_hull_meV_per_atom": 137, "magnetic_order": "none"}, "run_times": {"this_property": ["Our DFT code, r²SCAN single point with Bader charges (8 atoms, 540 k-points): 24 s on 4 vCPUs (AMD EPYC)."]}}